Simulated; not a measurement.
{"formula": "AcSeCl", "space_group": "Pnma", "property": "Bader charges", "method": {"name": "r²SCAN+rVV10, with Bader's analysis of the density", "program": "our DFT code", "known_error": "In our tests on over 100 crystals, our DFT code's and VASP's mean charges of an element differed by 0.01 e in the median, and by about 0.3 e at most, in perchlorates, where our DFT code's match a calculation with all the electrons."}, "notes": ["A Bader charge is not an oxidation state: in a salt it's usually smaller, and in an alloy it also counts how the atoms share the space.", "Our own script averages the atoms' charges, and gives any maximum of the density on a bond between two like atoms of a non-metal or metalloid to those atoms.", "The values leave out spin–orbit coupling.", "The remaining notes are on the crystal's structure and ground state.", "The gap in r²SCAN+rVV10 is typically 20 to 30% too narrow, by our tests.", "With spin–orbit coupling a gap in r²SCAN+rVV10 is usually too narrow, so it needn't be nearer the real one than the gap without."], "values": {"mean_charges_e": {"Ac": 2.12, "Se": -1.31, "Cl": -0.8}, "mean_basin_volumes_Å3": {"Ac": 23.7, "Se": 33.9, "Cl": 24.4}}, "structure": {"cell": {"a": 7.815, "b": 4.492, "c": 9.34}, "sites": [["Ac", "4c", 0.2402, 0.25, 0.1303], ["Se", "4c", 0.0435, 0.25, 0.8261], ["Cl", "4c", 0.1325, 0.25, 0.4403]], "relaxed_in": "r²SCAN+rVV10", "starting_structure": "a guess, made by putting other elements into another crystal's structure, and relaxing or resizing it with learned potentials"}, "ground_state": {"method": "r²SCAN+rVV10", "program": "our DFT code", "energy_above_hull_meV_per_atom": 0, "magnetic_order": "none"}, "run_times": {"this_property": ["Our DFT code, r²SCAN+rVV10 single point with Bader charges (12 atoms, 112 k-points): 55 s on 4 vCPUs (Intel Xeon)."]}}